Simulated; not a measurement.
{"series": "In at the Σ3 (112)[1-10] symmetric tilt boundary of fcc metals", "what_changes": "the host", "about": "These values are gathered from the members' own records, and the series may have further members that aren't given here. A pair of members is compared in the methods that have both. The methods disagree on it if two put it in opposite orders, each by more than any stated margin, and it's otherwise too close to tell if one is within that margin. Signs are counted likewise. A percentage is null where the mean size is within the margin. Agreement between methods doesn't show that they're right.", "quantities": [{"quantity": "segregation energy, in eV: the guest's lowest form at the boundary less its lowest in the bulk, so negative where it's bound", "methods_and_checks": ["r²SCAN relaxations, from a learned potential's search, with the other methods as single points on those structures, scaled to their own lattices. They're at 0 K, with one guest in a small periodic cell. In our tests on 14 cases in metals, twice the area moved the lowest segregation energy by 0.04 eV on average (6% of the mean size, and at most 0.20 eV), and the change in the work of separation by 0.05 eV on average (5% of the mean size, and at most 0.39 eV). Harder searches on other potentials found a form over 0.05 eV lower, in the bulk or at the boundary, in none of 40 random cases, and on the faces in 1 of 40. This sort missed its lab check, of segregation energies in metals. Differences between guests' enthalpies in one metal were off by 0.43 eV, or 139% of their measured size. The median of three of our higher-energy boundaries stood for a polycrystal. Ours is the lowest site's energy at 0 K, while a measurement is made hot, and averages over many sites."], "members": [{"member": "Cu", "r²SCAN": -0.37, "PBEsol": -0.36, "RPBE": -0.32}, {"member": "Rh", "r²SCAN": -0.36, "PBEsol": -0.42, "RPBE": -0.37}], "agreement": {"margin": 0.05, "all methods": {"on_each_member's_sign": {"agree": 2, "disagree": 0}, "on_each_pair's_order": {"agree": 0, "disagree": 0, "too_close_to_tell": 1}}, "PBEsol against r²SCAN": {"on_each_member's_sign": {"agree": 2, "disagree": 0}, "on_each_pair's_order": {"agree": 0, "disagree": 0, "too_close_to_tell": 1}, "mean_difference": -0.025, "mean_absolute_difference_as_percent_of_the_mean_size": 9.6, "mean_absolute_difference_in_changes_between_members_as_percent_of_their_mean_size": null}, "RPBE against r²SCAN": {"on_each_member's_sign": {"agree": 2, "disagree": 0}, "on_each_pair's_order": {"agree": 0, "disagree": 0, "too_close_to_tell": 1}, "mean_difference": 0.02, "mean_absolute_difference_as_percent_of_the_mean_size": 8.2, "mean_absolute_difference_in_changes_between_members_as_percent_of_their_mean_size": null}}}, {"quantity": "change in the ideal work of separation, in eV for each guest, when the boundary is parted into two free faces, with the guest in its lowest form on or just under either face", "methods_and_checks": ["r²SCAN relaxations, from a learned potential's search, with the other methods as single points on those structures, scaled to their own lattices. They're at 0 K, with one guest in a small periodic cell. In our tests on 14 cases in metals, twice the area moved the lowest segregation energy by 0.04 eV on average (6% of the mean size, and at most 0.20 eV), and the change in the work of separation by 0.05 eV on average (5% of the mean size, and at most 0.39 eV). Harder searches on other potentials found a form over 0.05 eV lower, in the bulk or at the boundary, in none of 40 random cases, and on the faces in 1 of 40. This sort passed its lab check, of the sign of a guest's effect on cohesion in metals. Most of those measurements are loose, and the size of the change is unchecked."], "members": [{"member": "Cu", "r²SCAN": -0.92, "PBEsol": -0.91, "RPBE": -0.74}, {"member": "Rh", "r²SCAN": -1.21, "PBEsol": -1.34, "RPBE": -1.12}], "agreement": {"margin": 0.05, "all methods": {"on_each_member's_sign": {"agree": 2, "disagree": 0}, "on_each_pair's_order": {"agree": 1, "disagree": 0}}, "PBEsol against r²SCAN": {"on_each_member's_sign": {"agree": 2, "disagree": 0}, "on_each_pair's_order": {"agree": 1, "disagree": 0}, "mean_difference": -0.06, "mean_absolute_difference_as_percent_of_the_mean_size": 6.6, "mean_absolute_difference_in_changes_between_members_as_percent_of_their_mean_size": 48.3}, "RPBE against r²SCAN": {"on_each_member's_sign": {"agree": 2, "disagree": 0}, "on_each_pair's_order": {"agree": 1, "disagree": 0}, "mean_difference": 0.135, "mean_absolute_difference_as_percent_of_the_mean_size": 12.7, "mean_absolute_difference_in_changes_between_members_as_percent_of_their_mean_size": 31.0}}}]}